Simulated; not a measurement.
{"title": "Ordered monolayers of R–SO₃H (R = octadecyl) on bare rutile TiO₂(110)", "method": "Plane-wave PAW DFT in VASP 6.6.1, at 0 K with no vibrations. rev-vdW-DF2 relaxed the structures, and r²SCAN+rVV10, optB88-vdW and BEEF-vdW are single points on those. The three vdW-DFs use VASP's recommended PAW datasets at 500 eV, and r²SCAN+rVV10 harder ones at 600 eV. The single points have real-space projectors, a dipole correction and on a metal a finer mesh of k-points than the relaxations. Smearing is Gaussian, of 0.15 eV on a metal and otherwise 0.03, and energies are extrapolated to none. At each density, rigid molecules with extended chains were packed from random starts, the learned potential PET-MAD-S with D3 relaxed and varied the best of those, and DFT relaxed the lowest few. The free molecule is the lowest of up to four conformers, with its chain extended. A second search on the potential began from the lowest arrangements of the heads and their protons that it had found with ethyl tails.", "known_errors": "This kind of calculation missed our marks against measured monolayers, each of which was compared at its measured density, or else at the one with the lowest energy per molecule. For 33 layers the change of work function was off by 0.5 to 0.6 eV (69 to 87%, by the functional), mostly too negative, which is about as poor as guessing one value. Only 8 of those were measured from a clean face, and there rev-vdW-DF2 was off by 0.4 eV (56%). The tilts of 22 were off by 23° (109%), mostly too large. The thicknesses of 13 were off by 18%, and the densities of 18 by 19%, both mostly too small. The energies are unchecked. A second, harder search of 55 random layers found a packing over 0.1 eV lower for 3 of them, by up to 0.3 eV (16%). It moved their changes of work function, which depend strongly on the packing, by about 0.14 eV (12%) on average, and by up to 1.6 eV. Finer k-points moved 16 layers' energies by at most 0.02 eV (0.3% on average). The layer is a perfect crystal with at most three molecules in its cell, on a flat face. So small a cell can space the heads unevenly, which overstates a layer's crowding. A real layer has disordered chains, domains and pinholes, and may rebuild the face, as thiolates do on Cu, Ag and Au by binding adatoms. The search started from the stated form of the head, with acidic protons free to move, so another form may be lower. No barrier to forming the layer, or to its falling apart, was calculated. The energies leave out the entropy that a gas loses on binding, and any solvent, so they don't by themselves say which density forms. ", "face": {"name": "bare rutile TiO₂(110)", "made": "The slab was cut from the bulk crystal, with 3 trilayers, of which the lowest is held. Its back has split water, which stands in for the crystal below. It keeps the lattice constants of r²SCAN+rVV10, and was relaxed again in each layer's own cell.", "caveat": "Binding on this face swings with the number of layers. On the bare slab, split water is bound about 0.1 eV (8%) more strongly than the mean for six and seven layers, and NH₃ within 2% of it. The slab's highest filled level lies in its lower half, about 0.3 eV inside the upper half's gap."}, "molecule": {"formula": "C₁₈H₃₈O₃S", "smiles": "OS(=O)(=O)CCCCCCCCCCCCCCCCCC", "R": "octadecyl"}, "equation": "R–SO₃H → RSO₃* + H*", "notation": "* marks what is on the face, and a negative energy is downhill from the clean face and the gas. The H* is on one of the face's anions. A tilt is from the face's normal, and the thickness runs from the clean face's highest atom to each molecule's highest, both other than H, and is averaged over the cell's molecules. The change of work function is that of the vacuum level over the face, against that under the slab. It leaves out band bending.", "layers": [{"molecules_per_nm²": 5.23, "area_per_molecule_Å²": 19.1, "molecules_in_the_cell": 2, "k_points": "3×3", "energy_of_the_equation_per_molecule_eV": {"rev-vdW-DF2": -2.93, "r²SCAN+rVV10": -3.14, "optB88-vdW": -3.72, "BEEF-vdW": -2.17}, "energy_per_area_in_rev-vdW-DF2_eV_per_nm²": -15.3, "tilt_of_each_tail_degrees": [26, 26], "thickness_Å": 23.4, "gauche_bonds_within_the_cell's_tails": 0, "each_molecule's_bonds_to_the_face_Å": ["O–Ti 2.07, O–Ti 2.09", "none"], "packings_relaxed_with_the_potential": 476, "DFT's_other_packings_above_it_eV_per_molecule": [0.01, 0.14], "notes_on_the_results": {"doubts": ["Not every molecule has a bond to the face, going by distances.", "Protons moved as it relaxed. In each cell the molecules have given 1 to the face, where by the equation they give 2. The values are of the relaxed structure."]}}, {"molecules_per_nm²": 3.49, "area_per_molecule_Å²": 28.7, "molecules_in_the_cell": 2, "k_points": "2×3", "energy_of_the_equation_per_molecule_eV": {"rev-vdW-DF2": -3.28, "r²SCAN+rVV10": -3.5, "optB88-vdW": -4.04, "BEEF-vdW": -2.66}, "energy_per_area_in_rev-vdW-DF2_eV_per_nm²": -11.4, "tilt_of_each_tail_degrees": [50, 50], "thickness_Å": 16.8, "gauche_bonds_within_the_cell's_tails": 0, "each_molecule's_bonds_to_the_face_Å": ["O–Ti 1.89", "O–Ti 2.12, O–Ti 2.17"], "packings_relaxed_with_the_potential": 480, "DFT's_other_packings_above_it_eV_per_molecule": [0.0, 0.02]}, {"molecules_per_nm²": 2.61, "area_per_molecule_Å²": 38.3, "molecules_in_the_cell": 1, "k_points": "3×3", "energy_of_the_equation_per_molecule_eV": {"rev-vdW-DF2": -3.55, "r²SCAN+rVV10": -3.82, "optB88-vdW": -4.29, "BEEF-vdW": -2.86}, "energy_per_area_in_rev-vdW-DF2_eV_per_nm²": -9.3, "tilt_of_each_tail_degrees": [62], "thickness_Å": 12.8, "gauche_bonds_within_the_cell's_tails": 0, "each_molecule's_bonds_to_the_face_Å": ["O–Ti 2.06, O–Ti 2.13"], "packings_relaxed_with_the_potential": 239, "DFT's_other_packings_above_it_eV_per_molecule": [0.01, 0.07]}], "between_the_densities": {"molecules_per_nm²_with_the_lowest_energy_per_molecule": {"rev-vdW-DF2": 2.61, "r²SCAN+rVV10": 2.61, "optB88-vdW": 2.61, "BEEF-vdW": 2.61}, "one_density_is_within_0.05_eV_of_the_lowest_in_every_method": true, "energy_of_each_added_molecule_eV": {"from 2.61 to 3.49 per nm²": {"rev-vdW-DF2": -2.5, "r²SCAN+rVV10": -2.5, "optB88-vdW": -3.3, "BEEF-vdW": -2.1}, "from 3.49 to 5.23 per nm²": {"rev-vdW-DF2": -2.2, "r²SCAN+rVV10": -2.4, "optB88-vdW": -3.1, "BEEF-vdW": -1.2}}, "note": "An added molecule's energy is a small difference between two layers, which magnifies their errors several times."}, "structure_of_one_layer": {"molecules_per_nm²": 3.49, "cell_Å": [[7.142, 5.23, 0.0], [-3.83, 5.23, 0.0], [0.0, 0.0, 54.0]], "atoms_Å": ["O 3.42 10.30 1.39 held", "H -3.14 5.73 1.00 held", "O -1.92 2.62 2.00 held", "H 4.75 8.48 1.43 held", "Ti 0.00 0.00 3.27 held", "Ti -0.72 3.49 3.27 held", "O 0.44 1.90 3.27 held", "O -1.89 5.08 3.27 held", "O -1.92 2.62 4.54 held", "O -3.81 5.22 5.32", "Ti -1.90 2.61 6.63", "Ti -2.65 6.08 6.59", "O -1.46 4.50 6.55", "O 0.03 2.46 6.55", "O -3.81 5.22 7.90", "O -1.90 2.62 8.57", "Ti -3.80 5.21 10.01", "Ti -0.76 3.44 9.97", "O 0.46 1.89 9.92", "O -1.86 5.10 9.92", "O -1.92 2.61 11.12", "O -1.35 6.81 1.39 held", "H -0.76 7.48 1.00 held", "O 0.47 4.36 2.00 held", "H -0.01 5.00 1.43 held", "Ti 2.38 1.74 3.27 held", "Ti 1.66 5.23 3.27 held", "O 2.82 3.64 3.27 held", "O 0.49 6.82 3.27 held", "O 0.47 4.36 4.54 held", "O -1.44 6.96 5.31", "Ti 0.48 4.35 6.57", "Ti -0.24 7.84 6.47", "O 0.92 6.24 6.56", "O 2.42 4.20 6.55", "O -1.44 6.97 7.86", "O 0.45 4.32 8.53", "Ti -1.44 6.99 9.75", "Ti 1.68 5.20 9.65", "O 2.83 3.65 9.74", "O 0.50 6.81 9.81", "O 0.53 4.37 11.11", "O 1.03 8.56 1.39 held", "H 1.62 9.22 1.00 held", "O 2.85 6.10 2.00 held", "H 2.37 6.74 1.43 held", "Ti 4.76 3.49 3.27 held", "Ti 4.04 6.97 3.27 held", "O 5.20 5.38 3.27 held", "O 2.87 8.56 3.27 held", "O 2.85 6.10 4.54 held", "O 0.96 8.71 5.30", "Ti 2.87 6.10 6.57", "Ti 2.17 9.60 6.60", "O 3.30 7.99 6.55", "O 4.80 5.95 6.55", "O 0.95 8.71 7.85", "O 2.88 6.11 8.53", "Ti 0.95 8.71 9.74", "Ti 4.10 6.99 9.96", "O 5.21 5.37 9.89", "O 2.87 8.55 9.87", "O 2.82 6.06 11.10", "O -3.83 5.14 11.90", "S -3.54 5.13 13.42", "O -4.30 4.07 14.05", "O -2.11 5.14 13.65", "C -4.22 6.71 13.90", "C -4.05 7.00 15.39", "C -4.68 8.36 15.72", "C -4.41 8.84 17.14", "C -5.05 10.21 17.40", "C -4.69 10.81 18.76", "C -5.34 12.17 19.00", "C -4.95 12.80 20.34", "C -5.60 14.16 20.59", "C -5.20 14.77 21.93", "C -5.85 16.13 22.20", "C -5.44 16.74 23.54", "C -6.09 18.09 23.82", "C -5.67 18.70 25.15", "C -6.32 20.06 25.42", "C -5.91 20.69 26.75", "C -6.56 22.05 26.99", "C -6.16 22.70 28.31", "H -5.28 6.69 13.59", "H -3.71 7.45 13.27", "H -2.98 7.00 15.64", "H -4.52 6.20 15.98", "H -5.77 8.31 15.54", "H -4.30 9.11 15.01", "H -4.79 8.11 17.88", "H -3.32 8.91 17.31", "H -4.73 10.91 16.60", "H -6.15 10.12 17.30", "H -5.00 10.11 19.56", "H -3.59 10.90 18.84", "H -6.44 12.08 18.94", "H -5.05 12.86 18.18", "H -3.85 12.90 20.39", "H -5.23 12.10 21.16", "H -6.70 14.06 20.54", "H -5.32 14.85 19.77", "H -5.47 14.07 22.75", "H -4.10 14.88 21.97", "H -6.95 16.02 22.16", "H -5.59 16.83 21.38", "H -5.69 16.03 24.35", "H -4.33 16.84 23.57", "H -7.19 17.98 23.79", "H -5.84 18.79 23.00", "H -5.92 18.00 25.97", "H -4.56 18.81 25.18", "H -7.42 19.95 25.39", "H -6.06 20.75 24.60", "H -4.80 20.79 26.79", "H -6.17 20.00 27.58", "H -6.29 22.72 26.15", "H -7.66 21.94 26.95", "H -5.06 22.84 28.37", "H -6.45 22.07 29.17", "H -6.63 23.68 28.44", "O 4.63 1.15 12.83", "S 3.82 2.36 12.59", "O 4.59 3.40 11.85", "O 2.54 2.05 11.89", "C 3.51 3.00 14.21", "C 2.87 4.38 14.31", "C 3.10 4.92 15.73", "C 2.47 6.28 15.99", "C 2.86 6.86 17.35", "C 2.22 8.21 17.66", "C 2.64 8.78 19.01", "C 2.00 10.13 19.33", "C 2.43 10.71 20.68", "C 1.78 12.06 20.99", "C 2.21 12.66 22.33", "C 1.56 14.01 22.63", "C 2.00 14.60 23.97", "C 1.35 15.96 24.27", "C 1.77 16.54 25.62", "C 1.15 17.91 25.91", "C 1.59 18.50 27.26", "C 0.98 19.87 27.52", "H 4.53 3.01 14.63", "H 2.93 2.20 14.70", "H 1.79 4.33 14.08", "H 3.34 5.05 13.58", "H 4.20 4.99 15.90", "H 2.73 4.19 16.47", "H 2.77 6.99 15.19", "H 1.36 6.19 15.93", "H 2.59 6.13 18.15", "H 3.96 6.96 17.40", "H 2.48 8.92 16.86", "H 1.11 8.10 17.64", "H 3.74 8.88 19.04", "H 2.38 8.06 19.82", "H 0.90 10.03 19.31", "H 2.25 10.85 18.53", "H 3.53 10.82 20.70", "H 2.18 9.99 21.48", "H 2.01 12.78 20.18", "H 0.67 11.95 20.98", "H 3.32 12.77 22.34", "H 1.98 11.94 23.14", "H 1.80 14.72 21.82", "H 0.46 13.89 22.62", "H 3.10 14.71 23.99", "H 1.75 13.89 24.79", "H 1.60 16.67 23.47", "H 0.24 15.85 24.25", "H 2.87 16.62 25.66", "H 1.49 15.83 26.43", "H 0.05 17.83 25.88", "H 1.43 18.61 25.10", "H 1.30 17.80 28.07", "H 2.69 18.56 27.28", "H -0.12 19.83 27.54", "H 1.26 20.59 26.73", "H 1.31 20.29 28.49", "H 0.36 4.97 11.89", "H 2.29 6.37 11.89"]}, "run_times": ["rev-vdW-DF2 relaxation of a molecule in VASP, with the learned potential PET-MAD-S choosing the steps, 3 runs (60 atoms): 833 to 1,070 s each on 32 vCPUs (AMD EPYC).", "single points of a molecule in VASP, in rev-vdW-DF2, optB88-vdW, BEEF-vdW (60 atoms): 626 s on 32 vCPUs (AMD EPYC).", "single points of a molecule in VASP, in r²SCAN+rVV10 (60 atoms): 760 s on 32 vCPUs (AMD EPYC).", "search over packings with the learned potential PET-MAD-S and D3, 12 runs (66 to 183 atoms): 676 to 2,945 s each on 32 vCPUs (AMD EPYC, Intel Xeon).", "rev-vdW-DF2 relaxation in VASP, with the learned potential PET-MAD-S choosing the steps, 12 runs (63 to 183 atoms): 548 to 5,331 s each on 32 vCPUs (AMD EPYC, Intel Xeon).", "rev-vdW-DF2 relaxation in VASP, with the learned potential PET-MAD-S choosing the steps, 4 runs (42 atoms): 776 to 1,164 s each on 16 vCPUs (AMD EPYC).", "single points in VASP, in rev-vdW-DF2, optB88-vdW, BEEF-vdW, 4 runs (63 to 183 atoms): 687 to 1,384 s each on 32 vCPUs (AMD EPYC, Intel Xeon).", "single points in VASP, in r²SCAN+rVV10, 5 runs (42 to 183 atoms): 932 to 2,830 s each on 32 vCPUs (AMD EPYC, Intel Xeon).", "single points in VASP, in rev-vdW-DF2, with spin, 3 runs (102 to 183 atoms): 657 to 1,343 s each on 32 vCPUs (AMD EPYC).", "single points in VASP, in rev-vdW-DF2, optB88-vdW, BEEF-vdW (42 atoms): 772 s on 16 vCPUs (AMD EPYC).", "search over packings with the learned potential PET-MAD-S and D3, 6 runs (54 to 102 atoms): 268 to 581 s each on 16 vCPUs (AMD EPYC, Intel Xeon)."]}